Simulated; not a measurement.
{"material": "R-3m CdCN₂(01-12) on P-4m2 InGaAs₂(100) [zincblende (110)]", "family": "junctions of semiconductors and insulators", "design": {"substrate": "InGaAs2", "film": "CdCN2", "fit": 1}, "method": "One abrupt interface between two stoichiometric slabs in vacuum, at 0 K, with the film strained to the substrate. Indices are on the axes of each space group's standard setting. Each crystal was relaxed beforehand in r²SCAN+rVV10 in VASP. The learned potential PET-MAD ranked its faces and endings, and with D3 chose the arrangement, and but for magnetic metals and some other magnets set the film's thinning and inner displacements and each slab's far face, which DFT holds as they are. r²SCAN+rVV10 in our DFT code (PAW, 480 eV, dipole correction) relaxed up to 6 Å on each side of the interface, and the same atoms of each slab alone, for up to three pairs of endings. The values are those of the pair with the highest work of separation less the cost of its two cuts, which is the potential's less what the bare slabs gain in DFT. Band edges are those of the unstrained bulk crystals in HSE06, plus any spin–orbit shift from r²SCAN in VASP, lined up by the atoms' potentials in each slab's middle, and followed to the interface along any field there.", "check_against_measurements": {"summary": "The valence offsets were compared with published measurements on 103 pairs, whatever face was measured, and the conduction offsets on 40, many of them derived from measured gaps. They were 0.91 and 0.93 eV off (root mean square). Half of the valence offsets were within 0.38 eV, but 19 missed by over 1 eV, and the worst by 3.9 eV. Sorted afterwards, those with a face that is said to be made neutral by a partly filled plane, or with a warning of a field, did no better than predicting no change, and those with a gap of over 6 eV were about 1.2 eV off. The work and the dipole are unchecked. About a fifth of the library was added after this comparison: most of its magnets, ordered alloys and semimetals, every crystal of over 24 atoms, and those with Pr, Nd or a noble gas.", "properties": {"valence offset": {"bar": "missed, with a mean error in a change of 0.92 eV, against a bar of 0.35 and 1.76 for predicting no change", "least_change_taken_as_resolved": "0.95 eV"}, "conduction offset": {"bar": "missed, with a mean error in a change of 0.70 eV, against a bar of 0.35 and 1.42 for predicting no change", "least_change_taken_as_resolved": "0.95 eV"}}}, "known_limit": "Our DFT code often warns that a k-mesh, which is shifted off Γ, lacks the crystal's symmetry. For 107 bulk crystals with that warning, the HSE06 gaps were within 0.1 eV of VASP's. Its effect on the slabs is untested.", "warnings": ["Under this face, InGaAs₂'s ordered cell has planes with unlike shares of In and Ga, where a random alloy's are alike. So its bare levels and the values belong to this ordering and ending, and needn't be the alloy's.", "InGaAs₂ is a small ordered cell, which stands for a crystal whose mixed atoms are usually disordered. Its gap and band edges may differ from a random one's by a few tenths of an eV.", "Nothing tests how far the two crystals would react in time, or whether this interface could be grown. Other faces, endings or oxygen contents can give very different values."], "substrate": {"formula": "InGaAs2", "space_group": "P-4m2", "lattice_lengths_A": [4.129, 4.129, 5.929], "face": "(100)", "cells_in_the_ending": 1, "outer_planes_before_relaxing": "InAs, GaAs at 2.1 Å", "on_the_relaxed_bare_face": "each element's outermost atom lies at a depth of 0.0 Å for As, 0.6 Å for In and 2.2 Å for Ga", "hse06_gap_eV": 0.56, "r2scan_rvv10_gap_without_spin_orbit_coupling_eV": 0.33, "spin_orbit_coupling_included": true, "bare_ionisation_energy_eV": 4.94, "bare_electron_affinity_eV": 4.38}, "film": {"formula": "CdCN2", "space_group": "R-3m", "lattice_lengths_A": [3.533, 3.533, 14.586], "face": "(01-12)", "cells_in_the_ending": 1, "outer_planes_before_relaxing": "N, CdC at 0.5 Å, N at 1.0 Å, N at 2.8 Å", "on_the_relaxed_bare_face": "each element's outermost atom lies at a depth of 0.0 Å for N, 0.4 Å for C and 0.5 Å for Cd", "note": "The lattice lengths are the unstrained crystal's, and the bare levels the strained film's.", "hse06_gap_eV": 3.6, "r2scan_rvv10_gap_without_spin_orbit_coupling_eV": 2.73, "spin_orbit_coupling_included": true, "bare_ionisation_energy_eV": 5.77, "bare_electron_affinity_eV": 2.17}, "fit": "4 cells of CdCN₂(01-12) on 3 of InGaAs₂(100), with [2-1-10] along [011], in 73.4 Å² and 184 atoms; the film is strained by +2.3% and −3.7% in the plane and +1.8% along its normal", "values": {"valence_offset_eV": -1.0, "conduction_offset_eV": 2.04, "work_of_separation_J_per_m2": 0.51, "shortest_distance_across_A": 2.34, "interface_dipole_eV": -0.17, "alignment": "straddling (type I), with the lower conduction edge in InGaAs₂ and the higher valence edge in InGaAs₂"}, "standard_errors": {"valence_offset_eV": 0.06, "conduction_offset_eV": 0.06, "interface_dipole_eV": 0.18, "shortest_distance_across_A": 0.15}, "definitions": {"valence_offset_eV": "The film's valence edge less the substrate's.", "conduction_offset_eV": "The film's conduction edge less the substrate's.", "work_of_separation_J_per_m2": "The energy to part the interface into two relaxed slabs, with the film still strained.", "shortest_distance_across_A": "The shortest distance between an atom of the substrate and one of the film.", "interface_dipole_eV": "How far joining raises the film's levels against the substrate's, from where a common vacuum level puts them.", "standard_errors": "Rough allowances for tied endings, a field in a slab, charge in r²SCAN's bands or a semimetal's gap on the k-mesh. They aren't statistical, and leave out the method's own error."}, "search": ["the learned potential PET-MAD, with D3's dispersion, relaxed 32 placings of 2 pairs of endings, and has a work of separation of 0.40 J/m² for this one", "InGaAs₂ ends, before relaxing and in one cell of its face, in InAs, GaAs at 2.1 Å", "CdCN₂ ends, before relaxing and in one cell of its face, in N, CdC at 0.5 Å, N at 1.0 Å, N at 2.8 Å", "InGaAs₂'s indices are on its ordered cell's axes, and its (100) is the (110) face of its parent zincblende"], "other_endings": ["in the same DFT with InGaAs₂ ending in GaAs, InAs at 2.1 Å, which ranks 0.01 J/m² behind: valence offset −1.12 eV, conduction offset +1.92 eV, dipole −0.53 eV and work of separation 0.50 J/m², with a bare ionisation energy of 5.18 eV for InGaAs₂ and N–Ga nearest across (its joined cell's furthest atom, of N, moved 1.26 Å; less sure, for a rearranged joined cell)", "another pair of endings ties with the first, in this ranking or in the potential's alone, so its values could have come first"], "bonding": "shortest distance across 2.34 Å (N–In, the film's atom first); contacts within 1.17 times their covalent radii and 0.7 Å of both atoms' shortest: N–In 2.7 per nm² at 2.34 Å, Cd–As 2.7 per nm² at 2.82–2.86 Å", "structure": {"cell_A": [[4.129, 5.929, 0.0], [-8.257, 5.929, 0.0], [0.0, 0.0, 57.6]], "symbols": "Ga As In As Ga As In As Ga As In As Ga As In As Ga As In As Ga As In As Ga As In As Ga As In As Ga As In As Ga As In As Ga As In As Ga As In As Ga As In As Ga As In As Ga As In As Ga As In As Ga As In As Ga As In As N Cd C N N Cd C N N Cd C N N Cd C N N Cd C N N Cd C N N Cd C N N Cd C N N Cd C N N Cd C N N Cd C N N Cd C N N Cd C N N Cd C N N Cd C N N Cd C N N Cd C N N Cd C N N Cd C N N Cd C N N Cd C N N Cd C N N Cd C N N Cd C N N Cd C N N Cd C N N Cd C N N Cd C N", "substrate_atoms": 72, "positions_from_the_learned_potential_A": [[-2.07, 8.5, 7.85], [-4.13, 7.4, 7.08], [-4.13, 5.96, 9.31], [-2.07, 10.27, 9.51], [-2.06, 8.87, 11.55], [-4.13, 7.49, 11.48], [-4.13, 5.93, 13.58], [-2.06, 10.26, 13.58], [-2.06, 8.89, 15.65], [-4.13, 7.53, 15.65], [-4.13, 5.93, 17.71], [-2.06, 10.26, 17.71], [-2.06, 8.89, 19.78], [-4.13, 7.53, 19.78], [-4.13, 5.93, 21.84], [-2.06, 10.26, 21.84], [-2.06, 8.89, 23.91], [-4.13, 7.53, 23.91], [-4.15, 5.94, 25.97], [-2.09, 10.26, 25.95], [-2.06, 8.86, 28.0], [-4.19, 7.6, 28.04], [-4.11, 5.51, 29.55], [-2.01, 9.98, 30.16], [-6.2, 8.5, 7.85], [-0.0, 1.47, 7.08], [0.0, 0.03, 9.31], [2.06, 4.35, 9.51], [-6.19, 8.87, 11.55], [0.0, 1.56, 11.48], [0.0, 0.0, 13.58], [2.06, 4.33, 13.58], [2.06, 2.96, 15.65], [0.0, 1.6, 15.65], [0.0, 0.0, 17.71], [2.06, 4.33, 17.71], [2.06, 2.96, 19.78], [0.0, 1.6, 19.78], [0.0, 0.0, 21.84], [2.06, 4.33, 21.84], [2.06, 2.96, 23.91], [0.0, 1.6, 23.91], [0.0, 0.04, 26.02], [2.08, 4.33, 25.98], [2.0, 3.1, 28.15], [0.03, 1.59, 28.15], [-3.99, 11.66, 30.11], [1.96, 4.37, 30.27], [-2.07, 2.57, 7.85], [-0.0, 7.4, 7.08], [0.0, 5.96, 9.31], [-2.07, 4.35, 9.51], [-2.06, 2.94, 11.55], [0.0, 7.49, 11.48], [-0.0, 5.93, 13.58], [-2.06, 4.33, 13.58], [-2.06, 2.96, 15.65], [0.0, 7.53, 15.65], [-0.0, 5.93, 17.71], [-2.06, 4.33, 17.71], [-2.06, 2.96, 19.78], [0.0, 7.53, 19.78], [-0.0, 5.93, 21.84], [-2.06, 4.33, 21.84], [-2.06, 2.96, 23.91], [0.0, 7.53, 23.91], [0.01, 5.91, 25.96], [-2.07, 4.33, 25.92], [-2.02, 2.99, 27.99], [0.02, 7.56, 27.98], [-0.16, 5.88, 29.92], [-2.04, 4.13, 30.1], [-2.32, 3.35, 50.52], [1.85, 7.05, 50.02], [-3.24, 4.03, 50.1], [-0.05, 1.75, 49.67], [-0.42, 4.22, 47.7], [-0.28, 1.91, 47.27], [0.75, 7.84, 47.2], [-0.15, 8.51, 46.7], [-0.62, 2.19, 44.95], [-0.5, 8.72, 44.38], [-1.53, 2.79, 44.38], [-2.44, 3.38, 43.82], [-2.79, 5.98, 42.08], [-2.67, 3.61, 41.51], [2.49, 6.57, 41.51], [1.58, 7.16, 40.94], [-2.9, 3.83, 39.2], [1.35, 7.39, 38.64], [-3.81, 4.42, 38.64], [-0.59, 2.04, 38.07], [-1.05, 4.63, 36.33], [-0.9, 2.34, 35.8], [0.09, 8.28, 35.76], [-0.8, 8.91, 35.21], [-1.08, 2.49, 33.38], [-1.05, 9.07, 32.68], [-2.09, 3.16, 33.16], [-3.08, 3.84, 32.97], [-6.45, 6.32, 50.52], [-2.28, 10.01, 50.02], [-7.37, 6.99, 50.1], [-4.18, 4.71, 49.67], [-4.55, 7.18, 47.7], [-4.41, 4.88, 47.27], [-3.38, 10.81, 47.2], [-4.28, 11.47, 46.7], [-4.75, 5.16, 44.95], [3.62, 5.76, 44.38], [-5.66, 5.75, 44.38], [-6.57, 6.34, 43.82], [1.34, 3.01, 42.08], [-6.8, 6.58, 41.51], [-1.64, 9.53, 41.51], [-2.55, 10.12, 40.94], [-7.03, 6.79, 39.2], [-2.78, 10.36, 38.64], [0.32, 1.46, 38.64], [-4.72, 5.01, 38.07], [-5.18, 7.6, 36.27], [-5.04, 5.27, 35.73], [-4.0, 11.22, 35.86], [3.35, 5.98, 35.43], [-5.42, 5.68, 33.25], [3.11, 6.11, 33.17], [-6.36, 6.18, 32.67], [-7.32, 6.72, 32.08], [-0.25, 6.32, 50.52], [-0.21, 4.08, 50.02], [-1.17, 6.99, 50.1], [2.02, 4.71, 49.67], [1.64, 7.18, 47.7], [1.78, 4.88, 47.27], [-1.32, 4.88, 47.2], [-2.22, 5.54, 46.7], [1.44, 5.16, 44.95], [-2.57, 5.76, 44.38], [0.53, 5.75, 44.38], [-0.38, 6.34, 43.82], [-0.73, 8.94, 42.08], [-0.61, 6.58, 41.51], [0.43, 3.6, 41.51], [-0.49, 4.19, 40.94], [-0.83, 6.79, 39.2], [-0.72, 4.43, 38.64], [-1.74, 7.39, 38.64], [1.47, 5.01, 38.07], [0.99, 7.63, 36.29], [1.14, 5.27, 35.79], [-1.95, 5.28, 35.83], [-2.85, 5.94, 35.31], [0.86, 5.58, 33.47], [-2.99, 6.06, 33.0], [0.04, 6.17, 32.78], [-0.77, 6.74, 32.04], [-4.38, 9.28, 50.52], [-4.34, 7.05, 50.02], [-5.3, 9.96, 50.1], [-2.11, 7.68, 49.67], [-2.49, 10.15, 47.7], [-2.35, 7.84, 47.27], [-5.45, 7.84, 47.2], [-6.35, 8.51, 46.7], [-2.69, 8.12, 44.95], [1.56, 2.79, 44.38], [-3.6, 8.72, 44.38], [-4.51, 9.3, 43.82], [3.4, 5.98, 42.08], [-4.74, 9.54, 41.51], [-3.7, 6.57, 41.51], [-4.61, 7.16, 40.94], [-4.96, 9.76, 39.2], [-4.84, 7.39, 38.64], [2.38, 4.42, 38.64], [-2.66, 7.97, 38.07], [-3.09, 10.53, 36.31], [-2.94, 8.23, 35.78], [-6.09, 8.24, 35.74], [1.27, 2.95, 35.21], [-3.07, 8.25, 33.32], [1.09, 3.15, 32.76], [-4.04, 9.01, 33.17], [-4.97, 9.77, 33.1]], "relaxed_positions_A": [[-2.07, 8.5, 7.85], [-4.13, 7.4, 7.08], [-4.13, 5.96, 9.31], [-2.07, 10.27, 9.51], [-2.06, 8.87, 11.55], [-4.13, 7.49, 11.48], [-4.13, 5.93, 13.58], [-2.06, 10.26, 13.58], [-2.06, 8.89, 15.65], [-4.13, 7.53, 15.65], [-4.13, 5.93, 17.71], [-2.06, 10.26, 17.71], [-2.06, 8.89, 19.78], [-4.13, 7.53, 19.78], [-4.13, 5.93, 21.84], [-2.06, 10.26, 21.84], [-2.06, 8.89, 23.91], [-4.13, 7.53, 23.91], [-4.15, 5.95, 25.98], [-2.08, 10.26, 25.96], [-2.05, 8.86, 27.98], [-4.18, 7.6, 28.07], [-4.08, 5.53, 29.6], [-1.99, 9.98, 30.15], [-6.2, 8.5, 7.85], [-0.0, 1.47, 7.08], [0.0, 0.03, 9.31], [2.06, 4.35, 9.51], [-6.19, 8.87, 11.55], [0.0, 1.56, 11.48], [0.0, 0.0, 13.58], [2.06, 4.33, 13.58], [2.06, 2.96, 15.65], [0.0, 1.6, 15.65], [0.0, 0.0, 17.71], [2.06, 4.33, 17.71], [2.06, 2.96, 19.78], [0.0, 1.6, 19.78], [0.0, 0.0, 21.84], [2.06, 4.33, 21.84], [2.06, 2.96, 23.91], [0.0, 1.6, 23.91], [0.0, 0.04, 26.02], [2.08, 4.32, 25.99], [2.0, 3.08, 28.14], [0.02, 1.58, 28.16], [-3.96, 11.66, 30.11], [1.98, 4.36, 30.27], [-2.07, 2.57, 7.85], [-0.0, 7.4, 7.08], [0.0, 5.96, 9.31], [-2.07, 4.35, 9.51], [-2.06, 2.94, 11.55], [0.0, 7.49, 11.48], [0.0, 5.93, 13.58], [-2.06, 4.33, 13.58], [-2.06, 2.96, 15.65], [0.0, 7.53, 15.65], [0.0, 5.93, 17.71], [-2.06, 4.33, 17.71], [-2.06, 2.96, 19.78], [0.0, 7.53, 19.78], [0.0, 5.93, 21.84], [-2.06, 4.33, 21.84], [-2.06, 2.96, 23.91], [0.0, 7.53, 23.91], [0.01, 5.91, 25.95], [-2.07, 4.34, 25.93], [-2.04, 2.99, 27.98], [0.02, 7.56, 27.97], [-0.14, 5.86, 29.91], [-2.01, 4.1, 30.11], [-2.28, 3.32, 50.5], [1.89, 7.02, 49.99], [-3.2, 4.0, 50.08], [-0.01, 1.72, 49.64], [-0.38, 4.19, 47.68], [-0.24, 1.88, 47.24], [0.78, 7.82, 47.17], [-0.12, 8.48, 46.67], [-0.59, 2.17, 44.93], [-0.47, 8.69, 44.36], [-1.5, 2.76, 44.36], [-2.41, 3.35, 43.79], [-2.76, 5.95, 42.06], [-2.64, 3.58, 41.49], [2.53, 6.54, 41.49], [1.62, 7.13, 40.92], [-2.86, 3.8, 39.18], [1.39, 7.36, 38.61], [-3.77, 4.39, 38.61], [-0.55, 2.02, 38.05], [-1.04, 4.61, 36.32], [-0.89, 2.33, 35.77], [0.1, 8.26, 35.75], [-0.79, 8.89, 35.19], [-1.11, 2.5, 33.37], [-1.06, 9.05, 32.65], [-2.12, 3.18, 33.15], [-3.11, 3.86, 32.94], [-6.41, 6.29, 50.5], [-2.24, 9.98, 49.99], [-7.33, 6.96, 50.08], [-4.14, 4.68, 49.64], [-4.51, 7.15, 47.68], [-4.37, 4.85, 47.24], [-3.35, 10.78, 47.17], [-4.25, 11.44, 46.67], [-4.72, 5.13, 44.93], [3.66, 5.73, 44.36], [-5.63, 5.72, 44.36], [-6.54, 6.31, 43.79], [1.37, 2.98, 42.06], [-6.77, 6.55, 41.49], [-1.6, 9.5, 41.49], [-2.51, 10.09, 40.92], [-6.99, 6.76, 39.18], [-2.74, 10.33, 38.61], [0.36, 1.43, 38.61], [-4.68, 4.98, 38.05], [-5.17, 7.58, 36.26], [-5.04, 5.25, 35.7], [-3.99, 11.21, 35.84], [3.36, 5.97, 35.39], [-5.45, 5.69, 33.3], [3.07, 6.13, 33.13], [-6.38, 6.19, 32.7], [-7.32, 6.73, 32.08], [-0.22, 6.29, 50.5], [-0.18, 4.05, 49.99], [-1.14, 6.96, 50.08], [2.05, 4.68, 49.64], [1.68, 7.15, 47.68], [1.82, 4.85, 47.24], [-1.28, 4.85, 47.17], [-2.18, 5.51, 46.67], [1.48, 5.13, 44.93], [-2.53, 5.73, 44.36], [0.57, 5.72, 44.36], [-0.34, 6.31, 43.79], [-0.69, 8.91, 42.06], [-0.57, 6.55, 41.49], [0.46, 3.58, 41.49], [-0.45, 4.16, 40.92], [-0.8, 6.76, 39.18], [-0.68, 4.4, 38.61], [-1.71, 7.36, 38.61], [1.51, 4.98, 38.05], [1.0, 7.61, 36.29], [1.15, 5.25, 35.77], [-1.94, 5.26, 35.81], [-2.83, 5.92, 35.28], [0.84, 5.56, 33.48], [-3.05, 6.06, 32.96], [0.06, 6.17, 32.77], [-0.72, 6.74, 31.99], [-4.34, 9.25, 50.5], [-4.3, 7.02, 49.99], [-5.27, 9.93, 50.08], [-2.07, 7.65, 49.64], [-2.45, 10.12, 47.68], [-2.31, 7.81, 47.24], [-5.41, 7.82, 47.17], [-6.31, 8.48, 46.67], [-2.65, 8.09, 44.93], [1.6, 2.77, 44.36], [-3.56, 8.69, 44.36], [-4.47, 9.28, 43.79], [3.44, 5.95, 42.06], [-4.7, 9.51, 41.49], [-3.67, 6.54, 41.49], [-4.58, 7.13, 40.92], [-4.93, 9.73, 39.18], [-4.81, 7.36, 38.61], [2.42, 4.39, 38.61], [-2.62, 7.94, 38.05], [-3.09, 10.51, 36.29], [-2.94, 8.21, 35.75], [-6.07, 8.22, 35.71], [1.29, 2.93, 35.15], [-3.08, 8.23, 33.31], [1.08, 3.16, 32.71], [-4.04, 9.02, 33.15], [-4.95, 9.8, 33.06]], "largest_force_eV_per_A": 0.078}, "run_times": ["structure search with the learned potential PET-MAD and D3 (184 atoms): 823 s on 16 vCPUs (AMD EPYC).", "r²SCAN+rVV10 potentials and edges of a bulk crystal in our DFT code, 2 runs (4 atoms): 4 to 6 s each on 16 vCPUs (AMD EPYC).", "HSE06 band edges of a bulk crystal in our DFT code, 2 runs (4 atoms): 6 to 7 s each on 16 vCPUs (AMD EPYC).", "r²SCAN+rVV10 relaxation of a slab in our DFT code, 5 runs (72 to 184 atoms): 63 to 614 s each on 16 vCPUs (AMD EPYC, Intel Xeon).", "r²SCAN+rVV10 single point of a slab in our DFT code, 5 runs (72 to 184 atoms): 50 to 248 s each on 16 vCPUs (AMD EPYC)."]}